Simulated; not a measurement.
{"reaction": "Ta(CH3)Cl2F2 + HF → TaCl2F3 + CH4", "what": "Protolysis in the gas: the F of HF takes the place of CH3 on Ta, and that leaves with its H.", "about": "One reaction of two uncharged molecules in the gas. The first is a precursor for atomic layer or chemical vapour deposition, a fragment of one or the product of its earlier exchanges, and the other a co-reactant, etchant, by-product or radical that it may meet. Such reactions run where doses overlap, and are only analogues of those on a surface. The reaction was listed by rule, so the same pair may react faster in another way, and its molecules may never have been made. Each is taken as a monomer, though some, such as BH3 and many of Al's, dimerise. Formulas show which atoms are joined, and no multiple bonds.", "method": {"program": "PySCF 2.15.1, in Gaussian basis sets with density fitting. Elements beyond Kr have scalar-relativistic core potentials, and lighter ones no relativity.", "search": "The learned potential OrbMol-v2 searched each molecule's shapes, conformers and spins. It sought the path from random guesses with the bonds half made, and by drawing the free molecules together, and followed each saddle down on both sides. Isomers of one complex are taken to interconvert freely.", "structures": "The lowest few forms of each molecule and the lowest path's saddles were relaxed in ωB97X-D3(BJ), in def2-TZVP with def2-SVP on C and H. So were that path's intermediates, and the reactants' complex and the deepest one where the potential binds them by over 34 kJ/mol, in one whole spin. That functional also gave the harmonic vibrations (by finite differences), the dipoles, the Mayer bond orders and the Hirshfeld charges, whose free atoms are spherical, spin-restricted Hartree–Fock ones.", "energies": "Single points on those structures in def2-TZVPD, with no counterpoise correction. ωB97M-V is the main method, and each molecule has the spin that is lowest in it. Open shells are unrestricted, and so is a singlet saddle, pair's complex or molecule with a partly filled d shell, where ωB97X-D3(BJ) finds that lower. Those states were tested for stability only in that functional, from which the others start. The d⁰ molecules of Cr, Ru and Os were tested too, unless a doubt says otherwise, but are taken as open shells only where all four functionals prefer that by 8 kJ/mol or more, since exact exchange favours it. Other singlet molecules are restricted and untested. r²SCAN has no exact exchange, and usually puts barriers too low. Spin–orbit coupling is left out, but for the levels of free O, OH and halogen atoms, which are from separate first-order PBE0 runs in our DFT code.", "CCSD(T)": "On restricted Hartree–Fock orbitals with a frozen core, in def2-TZVPP, plus MP2's change on going to def2-QZVPP. It isn't extrapolated to a complete basis. Transition metals' outer s and p shells, and the d shells of Ga to Br and In to I, are correlated in these valence bases with no counterpoise correction, which overbinds their saddles and complexes (by up to 26 kJ/mol, or 39%, in a few tests in MP2).", "thermal_terms": "Ideal gases at 1 bar, of rigid rotors with unscaled harmonic vibrations, each in one conformer. The entropy of modes under about 100 cm⁻¹ is damped by Grimme's formula. All the methods share these terms.", "rates": "Transition-state theory from the free reactants over each saddle, with Eckart's tunnelling. That is in series with their meeting, as hard spheres 5 Å across, and with the products' parting, by detailed balance with such a meeting (or for a single product, with its falling apart at kT/h). They're forward rates, in the limit of high pressure, with any complex in a steady state. An error of 10 kJ/mol changes one eightfold at 300 °C. The shared entropies' error can be tenfold too, and isn't in the spread."}, "known_errors": ["Against measurements on small molecules, ωB97M-V missed three of our five marks. Its reaction enthalpies are off by 7 kJ/mol on average (8%) in 27 cases with no transition metal, which passed, and by 20 (24%) in 14 with one, which missed. Its 16 rates of abstraction are off threefold on average, which passed. Its 12 other rates are off twentyfold, and their changes between like cases by 106%, which missed. The worst are its only two of transition metals: Ti(NMe2)4 with NH3 is ten million times too slow, for no known reason, and Fe(CO)4 with H2, which changes spin, 20,000 times too fast. Its 20 activation energies are off by 7 kJ/mol (42%), which missed. In that order CCSD(T), which lacks that Ti case, is off by 6%, 16%, elevenfold, eightfold and 21%. Four more cases have no calculated rate. Nearly all the rates are of silanes and germanes, and none is of Mo, W, Ru, Rh or Ir, nor of an exchange between centres, a silylation, an addition to an oxo or a transfer of O.", "In 47 random cases with a rate, most of them small, a separate search from other random starts gave one over ten times higher in 1 (2%), by 300,000 times, and over ten times lower in 2.", "DFT refines only the potential's lowest saddle for a stage, unless that fails. "], "molecules": {"Ta(CH3)Cl2F2": {"spin": "singlet", "reacting_bonds": ["Ta–C 2.12 Å, order 1.10"], "charges_e": ["Ta +0.75"], "dipole_D": 1.57, "symmetry_number": 2}, "HF": {"spin": "singlet", "reacting_bonds": ["H–F 0.93 Å, order 0.97"], "dipole_D": 1.9, "symmetry_number": 1}, "TaCl2F3": {"spin": "singlet", "reacting_bonds": ["Ta–F 1.88 Å, order 1.05"], "charges_e": ["Ta +0.83"], "dipole_D": 0.52, "symmetry_number": 2}, "CH4": {"spin": "singlet", "reacting_bonds": ["H–C 1.10 Å, order 1.00"], "dipole_D": 0.0, "symmetry_number": 12}}, "reaction_enthalpy_at_298_K_kJ_mol": {"ωB97M-V": -161.4, "PW6B95-D3(BJ)": -162.5, "PBE0-D3(BJ)": -155.6, "r²SCAN-D4": -171.3, "CCSD(T)": -157.2, "range": "15.7 kJ/mol, 10% of their mean size", "signs": "agree"}, "of_which_zero_point_kJ_mol": 6.5, "reaction_entropy_at_298_K_J_mol_K": -18.6, "ωB97M-V_reaction_free_energy_at_1_bar_kJ_mol": {"100 °C": -154.6, "200 °C": -152.8, "300 °C": -150.8, "400 °C": -148.6}, "paths": [{"whole_spin": "singlet", "tries": 192, "path": "The lowest found. A lower one may exist.", "stages": [{"saddle_between": "the reactants' complex and the products' complex, by descents in DFT", "imaginary_mode_cm-1": "623i", "enthalpy_over_the_free_reactants_at_298_K_kJ_mol": {"ωB97M-V": 10.7, "PW6B95-D3(BJ)": 12.5, "PBE0-D3(BJ)": 7.8, "r²SCAN-D4": -7.2, "CCSD(T)": 13.1, "range": "20.3 kJ/mol, 198% of their mean size", "signs": "differ"}, "of_which_zero_point_kJ_mol": 2.4, "entropy_at_298_K_J_mol_K": -159.3, "parting": ["Ta–C 2.29 Å, order 0.76", "H–F 1.07 Å, order 0.59"], "forming": ["Ta–F 2.22 Å, order 0.38", "H–C 1.50 Å, order 0.29"], "charge_on_the_first_reactants_atoms_e": 0.01, "structure_Å": "Ta 0.00 0.00 0.00; C -2.16 0.52 0.58; H -2.39 1.41 1.18; H -2.01 -0.30 1.32; H -3.01 0.20 -0.04; Cl 0.62 -1.69 1.39; Cl 1.83 0.37 -1.30; F 0.37 1.31 1.28; F -0.89 -1.16 -1.18; F -0.81 1.65 -1.24; H -1.55 1.32 -0.54"}], "lowest_complexes_found": [{"what": "the reactants' complex", "enthalpy_over_the_free_reactants_at_298_K_kJ_mol": {"ωB97M-V": -20.6, "PW6B95-D3(BJ)": -16.1, "PBE0-D3(BJ)": -14.8, "r²SCAN-D4": -23.1, "range": "8.3 kJ/mol, 45% of their mean size", "signs": "agree"}, "entropy_at_298_K_J_mol_K": -141.6, "parting": ["Ta–C 2.13 Å, order 1.08", "H–F 0.95 Å, order 0.86"], "forming": ["Ta–F 2.42 Å, order 0.23", "H–C 3.51 Å, order 0.00"], "charge_on_the_first_reactants_atoms_e": -0.11}]}], "rates": {"°C": [100, 200, 300, 400], "log10_rate_constant_cm3_per_molecule_and_s": {"ωB97M-V": [-16.1, -15.6, -15.3, -15.0], "PW6B95-D3(BJ)": [-16.3, -15.8, -15.4, -15.1], "PBE0-D3(BJ)": [-15.7, -15.3, -15.0, -14.8], "r²SCAN-D4": [-13.7, -13.7, -13.7, -13.6], "CCSD(T)": [-16.4, -15.9, -15.5, -15.2], "range": [2.7, 2.2, 1.8, 1.6]}, "ωB97M-V_log10_chance_per_collision": [-6.8, -6.4, -6.1, -5.8], "ωB97M-V_limited_at_300_°C_by": "a saddle", "ωB97M-V_tunnelling_factor_at_the_highest_saddle": [1.3, 1.2, 1.1, 1.1]}, "run_times": ["search over shapes, conformers and spins, with the learned potential OrbMol-v2, 4 runs (2 to 9 atoms): 9 to 24 s each on 4 vCPUs (AMD EPYC, Intel Xeon).", "ωB97X-D3(BJ) relaxations and vibrations, and single points in four functionals, in PySCF, 2 runs (6 to 9 atoms): 346 to 474 s each on 8 vCPUs (AMD EPYC).", "ωB97X-D3(BJ) relaxations and vibrations, and single points in four functionals, in PySCF, 2 runs (2 to 5 atoms): 10 to 15 s each on 4 vCPUs (AMD EPYC).", "search for a reaction's path, with the learned potential OrbMol-v2, 2 runs (11 atoms): 204 to 350 s each on 16 vCPUs (AMD EPYC).", "ωB97X-D3(BJ) saddle search and vibrations, and single points in four functionals, in PySCF (11 atoms): 2,252 s on 8 vCPUs (AMD EPYC).", "ωB97X-D3(BJ) relaxation of a complex, its vibrations, and single points in four functionals, in PySCF (11 atoms): 1,185 s on 8 vCPUs (AMD EPYC).", "CCSD(T) in a triple-zeta basis, and MP2 in that and a quadruple-zeta one, in PySCF, 2 runs (9 to 11 atoms): 460 to 2,074 s each on 16 vCPUs (AMD EPYC, Intel Xeon).", "CCSD(T) in a triple-zeta basis, and MP2 in that and a quadruple-zeta one, in PySCF, 2 runs (2 to 5 atoms): 4 to 7 s each on 4 vCPUs (AMD EPYC).", "CCSD(T) in a triple-zeta basis, and MP2 in that and a quadruple-zeta one, in PySCF (6 atoms): 547 s on 8 vCPUs (AMD EPYC)."]}